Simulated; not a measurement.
{"property": "wetting of a surface by a metal: the energies of its first pseudomorphic layers", "metal": "Fe", "substrate": "graphene", "series": ["Whole layers on graphene, by the metal", "Whole layers of Fe, by the substrate"], "slab": "It's one free-standing layer. Its cell has 2 atoms.", "method": "Plane-wave PAW DFT in our DFT code, with a dipole correction, a 19×19 k-mesh and 0.15 eV of Gaussian smearing, from which the energies are extrapolated to none. r²SCAN+rVV10 (cutoff 510 eV) chose the structures. PBEsol (420 eV) and rev-vdW-DF2 (420 eV) relaxed those again wherever they give a value, with no wider search. Each of these has its own lattice constant. r²SCAN+rVV10 in VASP (600 eV) gives single points on r²SCAN+rVV10's structures, for which two starts of the spins were tried. In our DFT code each final energy had a search for lower electronic states with collinear spins, which doesn't try every magnetic order. There is no spin–orbit, zero-point or thermal term, and no vibrations were calculated. The free atom is in each method's lowest state, which needn't be the real atom's.", "search": "Each layer has one atom in the face's smallest cell. It was relaxed from several symmetric places on each of the lowest stacks so far. Each method then relaxed the best again from a shifted start with no symmetry, while the other places may be saddles. Structures in which the metal tears the sheet weren't searched for, and can lie lower. The face's smallest cell allows nothing with a longer period, such as a slightly denser or looser layer, a dislocation, a ripple, or an alloy or antiferromagnetic order within a layer, any of which could lie lower. The clean face is unreconstructed too, which favours wetting where the real one reconstructs.", "definitions": "A layer's energy is the best stack's with it less the best without it, for each atom, over the unstrained bulk metal. If the first is negative, a whole layer is lower than large islands on this bare surface, so the metal wets it in equilibrium. If it's positive, this pseudomorphic layer alone doesn't wet.", "known_errors": "This method missed our own mark against measurements. In r²SCAN+rVV10 the first layer's sign gave the observed growth in 29 of 35 pairs, and wrongly said 'wets' in 1 and 'does not wet' in 5, while guessing that metals alone are wetted gets 29. Most of the latter misses are cobalt's. Real growth needn't be in equilibrium, and no nitride or carbide was among those pairs. On twelve of their own faces, metals' layers, which should be zero, were within 0.04 eV of it (about 1% of their cohesive energies). The smallest cell can hold a layer that isn't stable. ", "layers'_energies_over_the_bulk_metal_eV": {"layer 1": {"r²SCAN+rVV10": 1.65, "PBEsol": 1.78, "rev-vdW-DF2": 1.61}, "layer 2": {"r²SCAN+rVV10": 0.16, "PBEsol": -0.04, "rev-vdW-DF2": 0.09}, "layer 3": {"r²SCAN+rVV10": 0.12, "PBEsol": 0.14, "rev-vdW-DF2": 0.17}}, "agreement_on_the_sign": {"layer 1": "all 3 methods agree", "layer 2": "too close to tell, as a value is within 0.04 eV of zero", "layer 3": "all 3 methods agree"}, "first_layer's_change_of_the_surface_energy_J_per_m2": {"r²SCAN+rVV10": 5.08, "PBEsol": 5.44, "rev-vdW-DF2": 4.91}, "first_layer's_binding_against_free_atoms_eV": {"r²SCAN+rVV10": 3.23, "PBEsol": 3.88, "rev-vdW-DF2": 3.42, "r²SCAN+rVV10 in VASP": 3.26}, "free_atom's_unpaired_electrons": {"r²SCAN+rVV10": 4.0, "PBEsol": 4.0, "rev-vdW-DF2": 4.0, "r²SCAN+rVV10 in VASP": 4.0}, "bulk_metal_cohesive_energy_eV": {"r²SCAN+rVV10": 4.88, "PBEsol": 5.66, "rev-vdW-DF2": 5.03}, "in_r²SCAN+rVV10": {"surface_cell_ang": [[2.455, 0.0], [1.227, 2.126]], "bulk_metal": "bcc, with a = 2.855 Å", "principal_strains_of_the_layers_percent": {"against its own bcc (110)": [5.3, -14.0], "against fcc (111) at the same volume per atom": [-3.5, -3.5]}, "clean_slab": {"work_function_eV": 4.27}, "with 1 layer": {"neighbours_beneath_from_the_first_layer_up": ["1 C at 3.47 Å and 3 C at 3.75 Å, and straight above C at a depth of 3.47 Å"], "top_layer's_other_places_over_this_one_eV": {"1 C at 2.21 Å, and straight above C at a depth of 2.21 Å": 0.11}, "bader_charges_from_the_first_layer_up_e": [0.01], "Hirshfeld_moments_from_the_first_layer_up_muB": [2.94], "top_layer's_d_band_centre_within_-10_to_8_eV_of_the_Fermi_level_eV": -1.08, "work_function_eV": 5.0, "atoms_ang": ["C -0.318 -0.201 1.302", "C 0.910 0.507 1.303", "Fe 3.360 1.930 4.775"]}, "with 2 layers": {"neighbours_beneath_from_the_first_layer_up": ["1 C at 2.14 Å, and straight above C at a depth of 2.14 Å", "2 Fe at 2.45 Å"], "bader_charges_from_the_first_layer_up_e": [0.19, 0.0], "Hirshfeld_moments_from_the_first_layer_up_muB": [2.57, 2.78], "top_layer's_d_band_centre_within_-10_to_8_eV_of_the_Fermi_level_eV": -1.12, "work_function_eV": 5.23, "atoms_ang": ["C 0.204 0.278 1.915", "C 1.432 0.988 1.881", "Fe 1.432 1.042 4.024", "Fe 2.659 0.999 6.143"]}, "with 3 layers": {"neighbours_beneath_from_the_first_layer_up": ["1 C at 2.15 Å, and straight above C at a depth of 2.14 Å", "2 Fe at 2.48 Å", "2 Fe at 2.46 Å, and straight above Fe at a depth of 4.28 Å"], "bader_charges_from_the_first_layer_up_e": [0.18, 0.02, -0.01], "Hirshfeld_moments_from_the_first_layer_up_muB": [2.58, 2.68, 2.78], "top_layer's_d_band_centre_within_-10_to_8_eV_of_the_Fermi_level_eV": -1.07, "work_function_eV": 5.32, "atoms_ang": ["C 0.205 0.283 1.904", "C 1.432 0.993 1.872", "Fe 1.433 1.048 4.017", "Fe 2.658 0.998 6.172", "Fe 3.886 0.985 8.301"]}}, "run_times": ["r²SCAN+rVV10 scan of a sheet's lattice constant in our DFT code (2 atoms): 6 s on 8 vCPUs (AMD EPYC).", "r²SCAN+rVV10 relaxation of a clean slab in our DFT code (2 atoms): 10 s on 16 vCPUs (AMD EPYC).", "r²SCAN+rVV10 relaxation of whole layers, with the search for lower states, in our DFT code, 23 runs (3 to 5 atoms): 57 to 1,036 s each on 8 vCPUs (AMD EPYC, Intel Xeon).", "r²SCAN+rVV10 relaxation of whole layers from a shifted start, with no symmetry, in our DFT code, 3 runs (3 to 5 atoms): 27 to 35 s each on 8 vCPUs (AMD EPYC).", "PBEsol scan of a sheet's lattice constant in our DFT code (2 atoms): 5 s on 8 vCPUs (AMD EPYC).", "PBEsol relaxation of a clean slab in our DFT code (2 atoms): 3 s on 16 vCPUs (AMD EPYC).", "PBEsol relaxation of whole layers, with the search for lower states, in our DFT code, 3 runs (3 to 5 atoms): 19 to 53 s each on 8 vCPUs (AMD EPYC).", "PBEsol relaxation of whole layers from a shifted start, with no symmetry, in our DFT code, 3 runs (3 to 5 atoms): 8 to 25 s each on 8 vCPUs (AMD EPYC).", "rev-vdW-DF2 scan of a sheet's lattice constant in our DFT code (2 atoms): 8 s on 8 vCPUs (AMD EPYC).", "rev-vdW-DF2 relaxation of a clean slab in our DFT code (2 atoms): 3 s on 16 vCPUs (AMD EPYC).", "rev-vdW-DF2 relaxation of whole layers, with the search for lower states, in our DFT code, 3 runs (3 to 5 atoms): 27 to 78 s each on 8 vCPUs (AMD EPYC).", "rev-vdW-DF2 relaxation of whole layers from a shifted start, with no symmetry, in our DFT code, 3 runs (3 to 5 atoms): 8 to 38 s each on 8 vCPUs (AMD EPYC).", "r²SCAN+rVV10 single point of a clean slab, with the search for lower states, in our DFT code (2 atoms): 11 s on 16 vCPUs (AMD EPYC).", "r²SCAN+rVV10 states of a free atom in our DFT code (1 atoms): 74 s on 8 vCPUs (AMD EPYC).", "r²SCAN+rVV10 relaxation of a bulk metal in our DFT code (1 atoms): 10 s on 8 vCPUs (AMD EPYC).", "PBEsol single point of a clean slab, with the search for lower states, in our DFT code (2 atoms): 7 s on 16 vCPUs (AMD EPYC).", "PBEsol states of a free atom in our DFT code (1 atoms): 20 s on 8 vCPUs (AMD EPYC).", "PBEsol relaxation of a bulk metal in our DFT code (1 atoms): 8 s on 8 vCPUs (AMD EPYC).", "rev-vdW-DF2 single point of a clean slab, with the search for lower states, in our DFT code (2 atoms): 8 s on 16 vCPUs (AMD EPYC).", "rev-vdW-DF2 states of a free atom in our DFT code (1 atoms): 234 s on 8 vCPUs (AMD EPYC).", "rev-vdW-DF2 relaxation of a bulk metal in our DFT code (1 atoms): 9 s on 8 vCPUs (AMD EPYC)."]}